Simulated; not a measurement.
{"material": "Pnma Ni₂Si(001) on P4₂/mnm FeGa₃(101)", "family": "metals on semiconductors and insulators", "design": {"substrate": "FeGa3", "film": "Ni2Si", "fit": 1}, "method": "One abrupt interface between two stoichiometric slabs in vacuum, at 0 K, with the film strained to the substrate. Indices are on the axes of each space group's standard setting. Each crystal was relaxed beforehand in r²SCAN+rVV10 in VASP. The learned potential PET-MAD ranked its faces and endings, and with D3 chose the arrangement, and but for magnetic metals and some other magnets set the film's thinning and inner displacements and each slab's far face, which DFT holds as they are. r²SCAN+rVV10 in our DFT code (PAW, 480 eV, dipole correction) relaxed up to 6 Å on each side of the interface, and the same atoms of each slab alone, for up to three pairs of endings. The values are those of the pair with the highest work of separation less the cost of its two cuts, which is the potential's less what the bare slabs gain in DFT. Band edges are those of the unstrained bulk crystals in HSE06, plus any spin–orbit shift from r²SCAN in VASP, lined up by the atoms' potentials in each slab's middle, and followed to the interface along any field there.", "check_against_measurements": {"summary": "The barriers were compared with published measurements on 249 pairs, whatever face was measured and with a pair's two barriers related by its measured gap, and were 0.45 eV off for electrons and 0.53 for holes (root mean square), with the largest misses on wide gaps. Their differences between two substrates under one metal beat predicting none, though for electrons only narrowly without the gaps of over 5 eV, but those between two metals on one substrate didn't: they were 0.44 eV off against 0.38, though 70% of those measured at 0.2 eV or more had the right sign. The works were compared with those of 62 pairs, mostly from liquid drops on ceramics or glass and then raised by 28% (the median by which the solid metals' calculated surface energies exceed their liquids' measured surface tensions), and were 0.76 J/m² too high on average, most of all on nitrides, SiC and diamond, and their differences were worse than predicting none (1.04 against 0.54 J/m²). The dipole is unchecked. Where two metals' barriers were calculated to differ by 0.65 eV or more, the measured difference was typically a third of that, so a ranking of metals is the calculation's, and may not hold in real contacts. The 25 electron barriers that were calculated at 0.6 eV or less, with 1.5 eV or more for holes, were 0.5 eV too low on average. About a fifth of the library was added after this comparison: most of its magnets, ordered alloys and semimetals, every crystal of over 24 atoms, and those with Pr, Nd or a noble gas. Eleven electron barriers with those metals, seven of them Cr's, were then 0.77 eV off, or 0.43 without Cr on BN, which was 2.2 eV too low. Three more were stopped unfinished.", "properties": {"electron barrier": {"bar": "missed, with an error in a change of substrate of 0.63 eV, against a bar of 0.40 and 1.31 for predicting no change", "least_change_taken_as_resolved": "0.65 eV"}, "hole barrier": {"bar": "missed, with an error in a change of substrate of 0.80 eV, against a bar of 0.40 and 1.71 for predicting no change", "least_change_taken_as_resolved": "0.8 eV"}}, "failed": {"a barrier's change between two metals on one substrate": "an error of 0.44 eV, against a bar of 0.40 and 0.38 for predicting no change", "work of separation": "an error in a change of 1.04 J/m², against a bar of 0.45 and 0.54 for predicting no change"}}, "known_limit": "Against measurements of liquid metals on crystals with a gap, this method's works of separation did worse than predicting no change. They are those of ideal, clean faces, and can be many times the measured ones, above all on diamond, SiC and nitrides.", "warnings": ["Nothing tests how far the two crystals would react in time, or whether this interface could be grown. Other faces, endings or oxygen contents can give very different values."], "caution": "Some of these results are doubtful; see the notes after them.", "substrate": {"formula": "FeGa3", "space_group": "P4_2/mnm", "lattice_lengths_A": [6.168, 6.168, 6.461], "face": "(101)", "cells_in_the_ending": 1, "outer_planes_before_relaxing": "Ga, Ga₂ at 0.5 Å, Fe₂ at 1.5 Å, Ga₂ at 1.9 Å (the cut goes through a plane of Ga₂, and leaves it partly filled, with Ga)", "on_the_relaxed_bare_face": "each element's outermost atom lies at a depth of 0.0 Å for Ga and 1.2 Å for Fe", "hse06_gap_eV": 0.92, "r2scan_rvv10_gap_without_spin_orbit_coupling_eV": 0.58, "spin_orbit_coupling_included": true, "bare_ionisation_energy_eV": 4.96, "bare_electron_affinity_eV": 4.04}, "film": {"formula": "Ni2Si", "space_group": "Pnma", "lattice_lengths_A": [4.913, 3.698, 6.996], "face": "(001)", "cells_in_the_ending": 1, "outer_planes_before_relaxing": "Ni, Si at 0.4 Å, Ni at 1.0 Å, Ni at 1.6 Å", "on_the_relaxed_bare_face": "each element's outermost atom lies at a depth of 0.0 Å for Ni and 0.2 Å for Si", "note": "The lattice lengths are the unstrained crystal's, and the bare levels the strained film's.", "bare_work_function_eV": 4.52}, "fit": "3 cells of Ni₂Si(001) on 1 of FeGa₃(101), with [1-10] along [010], in 55.1 Å² and 152 atoms; the film is strained by +3.5% and −2.4% in the plane and +0.0% along its normal", "values": {"electron_barrier_eV": 0.52, "hole_barrier_eV": 0.41, "work_of_separation_J_per_m2": 3.46, "shortest_distance_across_A": 2.26, "interface_dipole_eV": -0.03}, "standard_errors": {"work_of_separation_J_per_m2": 0.09, "electron_barrier_eV": 0.05, "hole_barrier_eV": 0.05, "interface_dipole_eV": 0.19, "shortest_distance_across_A": 0.01}, "definitions": {"electron_barrier_eV": "The substrate's conduction edge less the Fermi level.", "hole_barrier_eV": "The Fermi level less the substrate's valence edge.", "work_of_separation_J_per_m2": "The energy to part the interface into two relaxed slabs, with the film still strained.", "shortest_distance_across_A": "The shortest distance between an atom of the substrate and one of the film.", "interface_dipole_eV": "How far joining raises the film's levels against the substrate's, from where a common vacuum level puts them.", "standard_errors": "Rough allowances for tied endings, a field in a slab, charge in r²SCAN's bands or a semimetal's gap on the k-mesh. They aren't statistical, and leave out the method's own error."}, "search": ["the learned potential PET-MAD, with D3's dispersion, relaxed 108 placings of 9 pairs of endings, and has a work of separation of 3.62 J/m² for this one", "FeGa₃ ends, before relaxing and in one cell of its face, in Ga, Ga₂ at 0.5 Å, Fe₂ at 1.5 Å, Ga₂ at 1.9 Å (the cut goes through a plane of Ga₂, and leaves it partly filled, with Ga)", "Ni₂Si ends, before relaxing and in one cell of its face, in Ni, Si at 0.4 Å, Ni at 1.0 Å, Ni at 1.6 Å"], "other_endings": ["in the same DFT with Ni₂Si ending in Ni, Si at 0.6 Å, Ni at 1.0 Å, Ni at 1.9 Å, which ranks 0.11 J/m² behind: electron barrier 0.42 eV, hole barrier 0.50 eV, dipole +0.34 eV and work of separation 3.28 J/m², with a bare work function of 4.80 eV for Ni₂Si and Ni–Ga nearest across (its joined cell's furthest atom, of Ga, moved 1.45 Å; less sure, for states deep in a bare slab's gap and a rearranged joined cell)", "in the same DFT with FeGa₃ ending in Ga, Ga₂ at 0.4 Å, Fe₂ at 0.7 Å, Ga₂ at 1.7 Å (the cut goes through a plane of Ga₂, and leaves it partly filled, with Ga), which ranks 0.18 J/m² behind: electron barrier 0.44 eV, hole barrier 0.48 eV, dipole +0.22 eV and work of separation 3.37 J/m², with a bare ionisation energy of 4.78 eV for FeGa₃ and Si–Fe nearest across (its joined cell's furthest atom, of Ni, moved 1.41 Å; less sure, for states deep in a bare slab's gap and a rearranged joined cell)", "another pair of endings ties with the first, in this ranking or in the potential's alone, so its values could have come first"], "bonding": "shortest distance across 2.26 Å (Si–Fe, the film's atom first); contacts within 1.17 times their covalent radii and 0.7 Å of both atoms' shortest: Si–Fe 3.6 per nm² at 2.26–2.36 Å, Ni–Ga 25.4 per nm² at 2.31–2.74 Å, Si–Ga 9.1 per nm² at 2.46–2.70 Å, Ni–Fe 3.6 per nm² at 2.63–2.65 Å", "structure": {"cell_A": [[6.168, 0.0, 0.0], [0.0, 8.932, 0.0], [0.0, 0.0, 50.4]], "symbols": "Ga Ga Ga Fe Fe Ga Ga Ga Ga Ga Ga Fe Fe Ga Ga Ga Ga Ga Ga Fe Fe Ga Ga Ga Ga Ga Ga Fe Fe Ga Ga Ga Ga Ga Ga Fe Fe Ga Ga Ga Ga Ga Ga Fe Fe Ga Ga Ga Ga Ga Ga Fe Fe Ga Ga Ga Ga Ga Ga Fe Fe Ga Ga Ga Ga Ga Ga Fe Fe Ga Ga Ga Ga Ga Ga Fe Fe Ga Ga Ga Ni Si Ni Ni Si Ni Ni Si Ni Ni Si Ni Ni Si Ni Ni Si Ni Ni Si Ni Ni Si Ni Ni Si Ni Ni Si Ni Ni Si Ni Ni Si Ni Ni Si Ni Ni Si Ni Ni Si Ni Ni Si Ni Ni Si Ni Ni Si Ni Ni Si Ni Ni Si Ni Ni Si Ni Ni Si Ni Ni Si Ni Ni Si Ni", "substrate_atoms": 80, "positions_from_the_learned_potential_A": [[3.17, 2.81, 7.49], [3.97, 5.5, 7.71], [5.2, 1.16, 7.63], [0.87, 0.27, 8.88], [2.16, 4.58, 8.8], [0.86, 2.66, 9.02], [2.05, 7.11, 8.98], [3.06, 0.81, 9.45], [6.16, 5.36, 9.16], [5.24, 7.92, 9.72], [4.06, 3.53, 9.98], [5.2, 1.48, 10.19], [4.04, 5.96, 10.14], [2.05, 4.87, 11.18], [0.94, 0.35, 11.25], [3.09, 7.43, 11.66], [0.0, 2.96, 11.7], [4.03, 1.07, 12.17], [5.23, 5.56, 12.12], [0.97, 4.42, 13.23], [2.12, 8.89, 13.23], [0.96, 6.86, 13.56], [2.13, 2.39, 13.56], [3.08, 5.09, 13.92], [0.0, 0.62, 13.92], [5.21, 3.32, 14.29], [4.04, 7.79, 14.29], [5.2, 5.76, 14.62], [4.05, 1.29, 14.62], [2.13, 0.18, 15.67], [0.96, 4.64, 15.67], [3.08, 2.75, 16.15], [0.0, 7.22, 16.15], [4.04, 5.33, 16.64], [5.21, 0.86, 16.64], [0.97, 8.68, 17.69], [2.12, 4.21, 17.69], [0.96, 2.18, 18.02], [2.13, 6.65, 18.02], [3.08, 0.41, 18.39], [0.0, 4.88, 18.39], [5.21, 7.58, 18.75], [4.04, 3.11, 18.75], [5.2, 1.08, 19.08], [4.05, 5.55, 19.08], [2.13, 4.44, 20.14], [0.96, 8.9, 20.14], [3.08, 7.01, 20.62], [0.0, 2.54, 20.62], [4.04, 0.65, 21.1], [5.21, 5.12, 21.1], [0.97, 4.01, 22.15], [2.12, 8.47, 22.15], [0.96, 6.44, 22.48], [2.13, 1.98, 22.48], [3.08, 4.67, 22.85], [0.0, 0.21, 22.85], [5.21, 2.91, 23.21], [4.04, 7.37, 23.21], [5.2, 5.34, 23.55], [4.05, 0.87, 23.55], [2.14, 8.69, 24.61], [0.95, 4.22, 24.59], [3.08, 2.36, 25.03], [0.01, 6.77, 25.11], [4.08, 4.92, 25.59], [5.22, 0.43, 25.54], [0.99, 8.24, 26.61], [2.13, 3.83, 26.57], [0.9, 1.81, 26.93], [2.19, 6.25, 27.01], [3.18, 8.74, 27.31], [0.01, 4.4, 27.34], [5.34, 7.07, 27.89], [3.65, 2.49, 27.68], [5.21, 0.59, 27.99], [4.1, 5.04, 28.09], [2.04, 4.43, 29.05], [1.23, 8.82, 28.89], [5.48, 2.52, 29.33], [0.03, 1.62, 42.91], [4.3, 3.01, 42.71], [0.18, 8.22, 41.98], [4.26, 0.8, 41.57], [0.18, 1.53, 40.76], [4.14, 3.12, 40.41], [5.88, 8.58, 39.56], [3.65, 1.25, 39.24], [5.71, 2.01, 38.55], [3.66, 3.49, 37.94], [5.68, 8.71, 37.31], [3.84, 1.14, 36.95], [0.02, 1.65, 36.08], [4.34, 3.02, 35.72], [0.19, 8.23, 35.07], [4.32, 0.83, 34.48], [0.29, 1.49, 33.87], [4.18, 3.15, 33.39], [5.71, 8.72, 32.63], [3.67, 1.27, 32.07], [5.81, 2.15, 31.69], [3.77, 3.56, 30.8], [5.31, 8.93, 30.27], [3.32, 1.05, 29.73], [4.15, 7.58, 42.91], [2.25, 0.03, 42.71], [4.3, 5.24, 41.98], [2.2, 6.75, 41.57], [4.29, 7.49, 40.76], [2.08, 0.14, 40.41], [3.83, 5.6, 39.56], [1.59, 7.21, 39.24], [3.66, 7.96, 38.55], [1.61, 0.52, 37.94], [3.63, 5.73, 37.31], [1.78, 7.1, 36.95], [4.13, 7.6, 36.08], [2.29, 0.04, 35.72], [4.3, 5.25, 35.06], [2.22, 6.71, 34.49], [4.25, 7.52, 33.8], [2.15, 0.12, 33.46], [3.73, 5.7, 32.52], [1.61, 7.13, 32.28], [3.58, 7.95, 31.45], [1.39, 0.27, 31.14], [3.97, 5.92, 30.17], [1.86, 6.71, 30.01], [2.09, 4.6, 42.91], [0.19, 5.99, 42.71], [2.24, 2.26, 41.98], [0.14, 3.78, 41.57], [2.24, 4.51, 40.76], [0.03, 6.1, 40.41], [1.77, 2.63, 39.56], [5.7, 4.23, 39.24], [1.6, 4.98, 38.55], [5.72, 6.47, 37.94], [1.57, 2.75, 37.31], [5.9, 4.12, 36.95], [2.08, 4.62, 36.08], [0.23, 5.99, 35.72], [2.27, 2.27, 35.13], [0.21, 3.77, 34.41], [2.34, 4.47, 33.84], [6.11, 6.17, 33.49], [1.88, 2.56, 32.72], [5.58, 4.42, 32.13], [1.57, 4.81, 31.63], [5.82, 6.82, 31.11], [1.69, 2.49, 30.53], [5.98, 4.75, 29.85]], "relaxed_positions_A": [[3.17, 2.81, 7.49], [3.97, 5.5, 7.71], [5.2, 1.16, 7.63], [0.87, 0.27, 8.88], [2.16, 4.58, 8.8], [0.86, 2.66, 9.02], [2.05, 7.11, 8.98], [3.06, 0.81, 9.45], [6.16, 5.36, 9.16], [5.24, 7.92, 9.72], [4.06, 3.53, 9.98], [5.2, 1.48, 10.19], [4.04, 5.96, 10.14], [2.05, 4.87, 11.18], [0.94, 0.35, 11.25], [3.09, 7.43, 11.66], [0.0, 2.96, 11.7], [4.03, 1.07, 12.17], [5.23, 5.56, 12.12], [0.97, 4.42, 13.23], [2.12, 8.89, 13.23], [0.96, 6.86, 13.56], [2.13, 2.39, 13.56], [3.08, 5.09, 13.92], [0.0, 0.62, 13.92], [5.21, 3.32, 14.29], [4.04, 7.79, 14.29], [5.2, 5.76, 14.62], [4.05, 1.29, 14.62], [2.13, 0.18, 15.67], [0.96, 4.64, 15.67], [3.08, 2.75, 16.15], [0.0, 7.22, 16.15], [4.04, 5.33, 16.64], [5.21, 0.86, 16.64], [0.97, 8.68, 17.69], [2.12, 4.21, 17.69], [0.96, 2.18, 18.02], [2.13, 6.65, 18.02], [3.08, 0.41, 18.39], [0.0, 4.88, 18.39], [5.21, 7.58, 18.75], [4.04, 3.11, 18.75], [5.2, 1.08, 19.08], [4.05, 5.55, 19.08], [2.13, 4.44, 20.14], [0.96, 8.9, 20.14], [3.08, 7.01, 20.62], [0.0, 2.54, 20.62], [4.04, 0.65, 21.1], [5.21, 5.12, 21.1], [0.97, 4.01, 22.15], [2.12, 8.47, 22.15], [0.96, 6.44, 22.48], [2.13, 1.98, 22.48], [3.08, 4.67, 22.85], [0.0, 0.21, 22.85], [5.21, 2.91, 23.21], [4.04, 7.37, 23.21], [5.2, 5.34, 23.55], [4.05, 0.87, 23.55], [2.13, 8.71, 24.6], [0.96, 4.25, 24.59], [3.07, 2.36, 25.04], [-0.0, 6.79, 25.09], [4.07, 4.9, 25.59], [5.19, 0.44, 25.56], [0.97, 8.25, 26.59], [2.12, 3.83, 26.58], [0.93, 1.77, 26.96], [2.12, 6.22, 26.99], [3.16, 8.73, 27.32], [-0.02, 4.32, 27.35], [5.29, 7.08, 27.78], [3.69, 2.5, 27.65], [5.21, 0.59, 28.01], [4.09, 5.05, 28.08], [2.04, 4.42, 29.04], [1.2, 8.66, 28.9], [5.43, 2.47, 29.4], [0.05, 1.62, 42.96], [4.32, 3.01, 42.75], [0.2, 8.21, 42.03], [4.27, 0.8, 41.62], [0.2, 1.53, 40.8], [4.15, 3.12, 40.46], [5.9, 8.58, 39.6], [3.66, 1.25, 39.28], [5.73, 2.0, 38.6], [3.68, 3.49, 37.99], [5.7, 8.7, 37.36], [3.86, 1.14, 37.0], [0.04, 1.64, 36.13], [4.36, 3.01, 35.76], [0.22, 8.23, 35.15], [4.34, 0.82, 34.49], [0.32, 1.46, 33.92], [4.16, 3.14, 33.46], [5.77, 8.67, 32.66], [3.66, 1.26, 32.1], [5.79, 2.11, 31.78], [3.74, 3.54, 30.89], [5.31, 8.9, 30.28], [3.3, 1.03, 29.77], [4.16, 7.57, 42.96], [2.26, 0.03, 42.75], [4.31, 5.24, 42.03], [2.22, 6.75, 41.62], [4.31, 7.48, 40.8], [2.1, 0.14, 40.46], [3.84, 5.6, 39.6], [1.61, 7.2, 39.28], [3.67, 7.96, 38.6], [1.62, 0.51, 37.99], [3.64, 5.73, 37.36], [1.8, 7.09, 37.0], [4.15, 7.6, 36.13], [2.3, 0.03, 35.76], [4.32, 5.24, 35.13], [2.25, 6.71, 34.51], [4.3, 7.49, 33.85], [2.17, 0.12, 33.49], [3.74, 5.68, 32.56], [1.59, 7.16, 32.32], [3.62, 7.94, 31.53], [1.4, 0.29, 31.13], [4.01, 5.89, 30.18], [1.91, 6.67, 30.09], [2.1, 4.59, 42.96], [0.21, 5.98, 42.75], [2.26, 2.26, 42.03], [0.16, 3.77, 41.62], [2.25, 4.5, 40.8], [0.04, 6.1, 40.46], [1.79, 2.62, 39.6], [5.72, 4.23, 39.28], [1.62, 4.98, 38.6], [5.73, 6.47, 37.99], [1.59, 2.75, 37.36], [5.91, 4.12, 37.0], [2.09, 4.62, 36.13], [0.25, 5.99, 35.76], [2.29, 2.26, 35.18], [0.22, 3.75, 34.44], [2.34, 4.46, 33.88], [6.14, 6.14, 33.53], [1.88, 2.56, 32.74], [5.58, 4.39, 32.17], [1.56, 4.82, 31.7], [5.84, 6.77, 31.13], [1.64, 2.5, 30.53], [5.99, 4.69, 29.89]], "largest_force_eV_per_A": 0.022}, "notes_on_the_results": {"warnings": ["Alone, the slab of FeGa₃ has states deep in its gap, as a face that isn't fully reconstructed does. Its bare levels, the dipole and the work may therefore be far from a real surface's, and so may the line-up where the crystals hardly bond."]}, "run_times": ["structure search with the learned potential PET-MAD and D3 (152 atoms): 697 s on 16 vCPUs (AMD EPYC).", "r²SCAN+rVV10 potentials and edges of a bulk crystal in our DFT code (16 atoms): 7 s on 16 vCPUs (AMD EPYC).", "HSE06 band edges of a bulk crystal in our DFT code (16 atoms): 9 s on 60 vCPUs (AMD EPYC).", "r²SCAN+rVV10 relaxation of a slab in our DFT code, 7 runs (72 to 152 atoms): 105 to 786 s each on 16 vCPUs (AMD EPYC).", "r²SCAN+rVV10 single point of a slab in our DFT code, 3 runs (152 atoms): 327 to 597 s each on 60 vCPUs (AMD EPYC, Intel Xeon).", "r²SCAN+rVV10 single point of a slab in our DFT code, 4 runs (72 to 80 atoms): 86 to 154 s each on 16 vCPUs (AMD EPYC)."]}